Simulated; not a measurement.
{"series": "180° walls in monolayers of NbOI₂'s type, with X and Cl", "what_changes": "the element X", "about": "These values are gathered from the members' own records, and the series may have further members that aren't given here. A pair of members is compared in the methods that have both. The methods disagree on it if two put it in opposite orders, each by more than any stated margin, and it's otherwise too close to tell if one is within that margin. Signs are counted likewise. A percentage is null where the mean size is within the margin. Agreement between methods doesn't show that they're right.", "quantities": [{"quantity": "the lower wall's energy in the wider stripes, in meV/Å", "methods_and_checks": ["Plane-wave PAW DFT in VASP, for free-standing layers with static nuclei, each in its method's own structure. Each layer's type of structure is assumed, and it may never have been made in that form. These walls weren't checked against measurements."], "members": [{"member": "NbOCl₂", "r²SCAN+rVV10": 0.09, "PBEsol": 0.33, "LDA": 0.1}, {"member": "TiOCl₂", "r²SCAN+rVV10": -0.43, "PBEsol": 0.2, "LDA": 0.27}], "agreement": {"margin": 0.1, "all methods": {"on_each_member's_sign": {"agree": 0, "disagree": 1, "too_close_to_tell": 1}, "on_each_pair's_order": {"agree": 0, "disagree": 1}}, "PBEsol against r²SCAN+rVV10": {"on_each_member's_sign": {"agree": 0, "disagree": 1, "too_close_to_tell": 1}, "on_each_pair's_order": {"agree": 1, "disagree": 0}, "mean_difference": 0.435, "mean_absolute_difference_as_percent_of_the_mean_size": 167.3, "mean_absolute_difference_in_changes_between_members_as_percent_of_their_mean_size": 75.0}, "LDA against r²SCAN+rVV10": {"on_each_member's_sign": {"agree": 0, "disagree": 1, "too_close_to_tell": 1}, "on_each_pair's_order": {"agree": 0, "disagree": 1}, "mean_difference": 0.355, "mean_absolute_difference_as_percent_of_the_mean_size": 136.5, "mean_absolute_difference_in_changes_between_members_as_percent_of_their_mean_size": 132.7}}}]}